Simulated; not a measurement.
{"formula": "Y3Mg2Sb3O14", "space_group": "R-3m", "property": "effective masses", "method": {"name": "r²SCAN without spin–orbit coupling or phonons, as the bare bands' conductivity masses, averaged over each edge's carriers at 300 K", "program": "The DFT code and BoltzTraP2 26.3.1", "known_error": "In our tests against HSE06 with spin–orbit coupling, r²SCAN's mean masses were 8% off for the electrons of 12 semiconductors and 13% off for the holes of nine, which were mostly too light."}, "notes": ["A carrier's mass is the harmonic mean over directions.", "The distance to the next band is the least at one k-point, among the states within 0.1 eV of the edge.", "Coordinates of k are in the reciprocal axes of the conventional cell.", "The remaining notes are on the crystal's structure and ground state.", "The gap in r²SCAN is typically 20 to 30% too narrow, by our tests."], "structure": {"cell": {"a": 7.315, "c": 17.252}, "sites": [["Y", "9d", 0.5, 0, 0.5], ["Mg", "3a", 0, 0, 0], ["Mg", "3b", 0, 0, 0.5], ["Sb", "9e", 0.5, 0, 0], ["O", "6c", 0, 0, 0.1168], ["O", "18h", 0.136, 0.864, 0.6891], ["O", "18h", 0.146, 0.854, 0.4444]], "relaxed_in": "r²SCAN", "starting_structure": "a guess, made by putting other elements into another crystal's structure, and relaxing or resizing it with learned potentials"}, "values": {"electron_mass_mₑ": 0.43, "electron_density_of_states_mass_mₑ": 0.42, "effective_density_of_conduction_states_at_300_K_per_cm3": 6.8e+18, "conduction_bottom_at": "Γ", "distance_to_the_next_conduction_band_eV": 1.63, "hole_mass_mₑ": 2.1, "hole_masses_by_direction_mₑ": {"in the ab plane": 4.3, "along c": 1.0}, "hole_density_of_states_mass_mₑ": 7.8, "effective_density_of_valence_states_at_300_K_per_cm3": 5.4e+20, "valence_top_at": "near k = (0.2, 0, 1.32)", "distance_to_the_next_valence_band_eV": 0.0}, "ground_state": {"method": "r²SCAN", "program": "dft", "energy_above_hull_meV_per_atom": 0, "magnetic_order": "none"}, "notes_on_the_results": {"notes": ["The valence band comes within 0.02 eV of its top at the zone-boundary point k = (0, 0, 1.5) too."]}, "run_times": {"this_property": ["r²SCAN single point with band energies, 6 runs (22 atoms, 50 k-points): from 6 s (bands at 32 k-points) to 25 s (bands at 320 k-points) on 16 vCPUs (AMD EPYC), summing to 1.8 min.", "r²SCAN single point with band energies (22 atoms, 50 k-points, bands at 1 k-point): 10 s on 4 vCPUs (AMD EPYC).", "BoltzTraP2, band interpolation and Boltzmann transport (22 atoms, 7 bands, 711 irreducible k-points): 16 s on 4 vCPUs (Intel Xeon).", "Together these used 31 vCPU-minutes."]}}